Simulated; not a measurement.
{"material": "Pnma Cr₃C₂(001) on Fdd2 Ag₂O₃(010)", "family": "metals on semiconductors and insulators", "design": {"substrate": "Ag2O3", "film": "Cr3C2", "fit": 1}, "method": "One abrupt interface between two stoichiometric slabs in vacuum, at 0 K, with the film strained to the substrate. Indices are on the axes of each space group's standard setting. Each crystal was relaxed beforehand in r²SCAN+rVV10 in VASP. The learned potential PET-MAD ranked its faces and endings, and with D3 chose the arrangement, and but for magnetic metals and some other magnets set the film's thinning and inner displacements and each slab's far face, which DFT holds as they are. r²SCAN+rVV10 in our DFT code (PAW, 480 eV, dipole correction) relaxed up to 6 Å on each side of the interface, and the same atoms of each slab alone, for up to three pairs of endings. The values are those of the pair with the highest work of separation less the cost of its two cuts, which is the potential's less what the bare slabs gain in DFT. Band edges are those of the unstrained bulk crystals in HSE06, plus any spin–orbit shift from r²SCAN in VASP, lined up by the atoms' potentials in each slab's middle, and followed to the interface along any field there.", "check_against_measurements": {"summary": "The barriers were compared with published measurements on 249 pairs, whatever face was measured and with a pair's two barriers related by its measured gap, and were 0.45 eV off for electrons and 0.53 for holes (root mean square), with the largest misses on wide gaps. Their differences between two substrates under one metal beat predicting none, though for electrons only narrowly without the gaps of over 5 eV, but those between two metals on one substrate didn't: they were 0.44 eV off against 0.38, though 70% of those measured at 0.2 eV or more had the right sign. The works were compared with those of 62 pairs, mostly from liquid drops on ceramics or glass and then raised by 28% (the median by which the solid metals' calculated surface energies exceed their liquids' measured surface tensions), and were 0.76 J/m² too high on average, most of all on nitrides, SiC and diamond, and their differences were worse than predicting none (1.04 against 0.54 J/m²). The dipole is unchecked. Where two metals' barriers were calculated to differ by 0.65 eV or more, the measured difference was typically a third of that, so a ranking of metals is the calculation's, and may not hold in real contacts. The 25 electron barriers that were calculated at 0.6 eV or less, with 1.5 eV or more for holes, were 0.5 eV too low on average. About a fifth of the library was added after this comparison: most of its magnets, ordered alloys and semimetals, every crystal of over 24 atoms, and those with Pr, Nd or a noble gas. Eleven electron barriers with those metals, seven of them Cr's, were then 0.77 eV off, or 0.43 without Cr on BN, which was 2.2 eV too low. Three more were stopped unfinished.", "properties": {"electron barrier": {"bar": "missed, with an error in a change of substrate of 0.63 eV, against a bar of 0.40 and 1.31 for predicting no change", "least_change_taken_as_resolved": "0.65 eV"}, "hole barrier": {"bar": "missed, with an error in a change of substrate of 0.80 eV, against a bar of 0.40 and 1.71 for predicting no change", "least_change_taken_as_resolved": "0.8 eV"}}, "failed": {"a barrier's change between two metals on one substrate": "an error of 0.44 eV, against a bar of 0.40 and 0.38 for predicting no change", "work of separation": "an error in a change of 1.04 J/m², against a bar of 0.45 and 0.54 for predicting no change"}}, "known_limit": "Against measurements of liquid metals on crystals with a gap, this method's works of separation did worse than predicting no change. They are those of ideal, clean faces, and can be many times the measured ones, above all on diamond, SiC and nitrides. Our DFT code often warns that a k-mesh, which is shifted off Γ, lacks the crystal's symmetry. For 107 bulk crystals with that warning, the HSE06 gaps were within 0.1 eV of VASP's. Its effect on the slabs is untested.", "warnings": ["Cr₃C₂ is taken to have no magnetic order, and so has no spin here, whether or not r²SCAN would give it a moment.", "Nothing tests how far the two crystals would react in time, or whether this interface could be grown. Other faces, endings or oxygen contents can give very different values."], "caution": "Some of these results are doubtful; see the notes after them.", "substrate": {"formula": "Ag2O3", "space_group": "Fdd2", "lattice_lengths_A": [10.478, 12.9, 3.621], "face": "(010)", "cells_in_the_ending": 1, "outer_planes_before_relaxing": "O, Ag at 0.5 Å, O at 1.1 Å, Ag at 1.7 Å", "on_the_relaxed_bare_face": "each element's outermost atom lies at a depth of 0.0 Å for O and 0.5 Å for Ag", "hse06_gap_eV": 1.7, "r2scan_rvv10_gap_without_spin_orbit_coupling_eV": 0.71, "spin_orbit_coupling_included": true, "bare_ionisation_energy_eV": 7.61, "bare_electron_affinity_eV": 5.91}, "film": {"formula": "Cr3C2", "space_group": "Pnma", "lattice_lengths_A": [5.432, 2.79, 11.383], "face": "(001)", "cells_in_the_ending": 1, "outer_planes_before_relaxing": "Cr, CrC at 0.4 Å, CrC at 1.8 Å, Cr at 2.2 Å", "on_the_relaxed_bare_face": "each element's outermost atom lies at a depth of 0.0 Å for Cr and 0.4 Å for C", "note": "The lattice lengths are the unstrained crystal's, and the bare levels the strained film's.", "bare_work_function_eV": 4.93}, "fit": "4 cells of Cr₃C₂(001) on 3 of Ag₂O₃(010), with [120] along [103], in 56.9 Å² and 185 atoms; the film is strained by −2.7% and −3.6% in the plane and +3.1% along its normal", "values": {"electron_barrier_eV": 0.35, "hole_barrier_eV": 1.35, "work_of_separation_J_per_m2": 7.83, "shortest_distance_across_A": 1.62, "interface_dipole_eV": -1.33}, "standard_errors": {}, "definitions": {"electron_barrier_eV": "The substrate's conduction edge less the Fermi level.", "hole_barrier_eV": "The Fermi level less the substrate's valence edge.", "work_of_separation_J_per_m2": "The energy to part the interface into two relaxed slabs, with the film still strained.", "shortest_distance_across_A": "The shortest distance between an atom of the substrate and one of the film.", "interface_dipole_eV": "How far joining raises the film's levels against the substrate's, from where a common vacuum level puts them."}, "search": ["the learned potential PET-MAD, with D3's dispersion, relaxed 32 placings of 2 pairs of endings, and has a work of separation of 8.10 J/m² for this one", "Ag₂O₃ ends, before relaxing and in one cell of its face, in O, Ag at 0.5 Å, O at 1.1 Å, Ag at 1.7 Å", "Cr₃C₂ ends, before relaxing and in one cell of its face, in Cr, CrC at 0.4 Å, CrC at 1.8 Å, Cr at 2.2 Å"], "other_endings": [], "bonding": "shortest distance across 1.62 Å (Cr–O, the film's atom first); contacts within 1.17 times their covalent radii and 0.7 Å of both atoms' shortest: Cr–O 29.9 per nm² at 1.62–2.04 Å", "structure": {"cell_A": [[-5.431, -5.239, 0.0], [5.431, -5.239, 0.0], [0.0, 0.0, 48.0]], "symbols": "O Ag O Ag O O Ag O Ag O O Ag O Ag O O Ag O Ag O O Ag O Ag O O Ag O Ag O O Ag O Ag O O Ag O Ag O O Ag O Ag O O Ag O Ag O O Ag O Ag O O Ag O Ag O O Ag O Ag O O Ag O Ag O O Ag O Ag O O Ag O Ag O O Ag O Ag O O Ag O Ag O O Ag O Ag O O Ag O Ag O O Ag O Ag O C Cr Cr C Cr Cr C C Cr Cr C Cr Cr C Cr Cr C C Cr Cr C Cr Cr C Cr Cr C C Cr Cr C Cr Cr C Cr Cr C C Cr Cr C Cr Cr C Cr Cr C C Cr Cr C Cr Cr C Cr Cr C C Cr Cr C Cr Cr C Cr Cr C C Cr Cr C Cr Cr C Cr Cr C C Cr Cr", "substrate_atoms": 105, "positions_from_the_learned_potential_A": [[0.8, -2.61, 7.39], [-0.58, -1.3, 7.86], [-0.21, -5.21, 8.13], [0.99, -3.8, 8.95], [-1.24, -2.46, 9.53], [1.39, -5.06, 10.54], [3.62, -6.48, 11.03], [0.55, -2.62, 11.65], [-1.83, -4.02, 12.24], [3.21, -5.42, 12.7], [-1.32, -2.8, 13.8], [2.72, -6.62, 14.26], [1.47, -5.24, 14.86], [-0.9, -3.86, 15.46], [0.49, -2.44, 15.92], [-0.41, -5.06, 17.02], [0.0, -1.24, 17.48], [-1.25, -2.62, 18.08], [0.0, -4.0, 18.69], [5.02, -5.42, 19.15], [0.49, -2.8, 20.25], [-0.9, -1.38, 20.71], [-0.34, -5.24, 21.31], [0.91, -3.86, 21.91], [-1.32, -2.44, 22.37], [1.4, -5.06, 23.47], [3.61, -6.47, 23.98], [0.5, -2.59, 24.59], [-1.72, -4.06, 25.18], [3.17, -5.4, 25.67], [-1.31, -3.26, 26.99], [2.08, -6.96, 27.01], [0.5, -6.14, 29.38], [0.48, -4.61, 27.82], [0.44, -2.11, 29.32], [-1.01, -7.85, 7.39], [-2.39, -6.54, 7.86], [3.41, -5.21, 8.13], [-0.82, -9.04, 8.95], [2.38, -2.46, 9.53], [5.01, -5.06, 10.54], [-3.62, -6.48, 11.03], [-1.26, -7.86, 11.65], [1.79, -4.02, 12.24], [-4.03, -5.42, 12.7], [2.3, -2.8, 13.8], [0.91, -1.38, 14.26], [5.09, -5.24, 14.86], [2.72, -3.86, 15.46], [-1.32, -7.68, 15.92], [3.21, -5.06, 17.02], [-1.81, -6.47, 17.48], [2.37, -2.62, 18.08], [3.63, -4.0, 18.69], [-2.22, -5.42, 19.15], [-1.32, -8.04, 20.25], [-2.71, -6.62, 20.71], [3.28, -5.24, 21.31], [-0.9, -9.09, 21.91], [2.3, -2.44, 22.37], [5.02, -5.06, 23.47], [-3.63, -6.46, 23.93], [-1.11, -7.91, 24.64], [1.8, -4.0, 25.11], [-3.93, -5.5, 25.72], [1.96, -3.03, 26.9], [-0.03, -1.52, 26.67], [4.83, -5.37, 28.62], [3.27, -4.32, 27.81], [-0.7, -8.22, 29.6], [2.61, -7.85, 7.39], [1.23, -6.54, 7.86], [-3.83, -5.21, 8.13], [-2.63, -3.8, 8.95], [0.57, -7.7, 9.53], [-2.23, -5.06, 10.54], [-0.0, -6.48, 11.03], [2.36, -7.86, 11.65], [-0.02, -9.26, 12.24], [-0.41, -5.42, 12.7], [0.49, -8.04, 13.8], [-0.9, -6.62, 14.26], [-2.15, -5.24, 14.86], [0.91, -9.09, 15.46], [2.3, -7.68, 15.92], [-4.03, -5.06, 17.02], [1.81, -6.47, 17.48], [0.56, -7.86, 18.08], [-3.62, -4.0, 18.69], [1.4, -5.42, 19.15], [2.3, -8.04, 20.25], [0.91, -6.62, 20.71], [-3.96, -5.24, 21.31], [-2.71, -3.86, 21.91], [0.49, -7.68, 22.37], [-2.22, -5.06, 23.47], [0.04, -6.48, 23.95], [2.36, -7.9, 24.79], [0.32, -9.21, 25.13], [-0.39, -5.52, 25.7], [1.34, -8.91, 28.06], [-1.91, -6.87, 26.47], [-2.47, -6.73, 29.5], [-2.19, -4.86, 28.23], [3.0, -7.05, 29.46], [0.31, -6.4, 40.61], [-1.05, -5.06, 40.47], [-1.05, -7.61, 40.02], [0.31, -3.83, 39.76], [0.31, -6.01, 38.52], [-1.05, -4.05, 38.2], [-1.05, -7.34, 38.01], [0.31, -4.59, 36.81], [0.31, -7.85, 36.62], [-1.05, -5.89, 36.22], [-1.05, -7.97, 35.09], [0.32, -4.26, 34.78], [0.31, -6.88, 34.18], [-1.05, -5.36, 33.87], [-1.05, -8.5, 32.73], [0.32, -5.26, 32.36], [0.34, -7.2, 32.12], [-1.04, -4.62, 31.1], [-0.84, -6.61, 30.64], [0.3, -3.32, 30.64], [-2.41, -6.4, 40.61], [-3.76, -5.06, 40.47], [1.67, -2.37, 40.02], [-2.41, -3.83, 39.76], [-2.41, -6.01, 38.52], [-3.76, -4.05, 38.2], [1.67, -2.11, 38.01], [-2.41, -4.59, 36.81], [-2.41, -7.85, 36.62], [-3.76, -5.89, 36.22], [1.67, -2.72, 35.09], [-2.42, -4.26, 34.76], [-2.41, -6.87, 34.16], [-3.76, -5.34, 33.84], [1.68, -3.26, 32.77], [-2.4, -5.26, 32.3], [-2.42, -7.18, 32.07], [-3.74, -4.5, 31.02], [-3.9, -6.53, 30.66], [-2.31, -3.2, 30.66], [3.03, -6.4, 40.61], [1.67, -5.06, 40.47], [1.67, -7.61, 40.02], [3.03, -3.83, 39.76], [3.03, -6.01, 38.52], [1.67, -4.05, 38.2], [1.67, -7.34, 38.01], [3.03, -4.59, 36.81], [-2.41, -2.62, 36.62], [1.67, -5.89, 36.22], [1.67, -7.97, 35.1], [3.03, -4.25, 34.76], [3.03, -6.88, 34.18], [1.67, -5.36, 33.9], [1.66, -8.53, 32.73], [3.0, -5.29, 32.32], [3.04, -7.21, 32.16], [1.68, -4.54, 31.12], [1.6, -6.58, 30.71], [3.08, -3.27, 30.46], [0.31, -1.17, 40.61], [4.38, -5.06, 40.47], [-1.05, -2.37, 40.02], [0.31, -9.07, 39.76], [0.31, -0.77, 38.52], [-1.05, -9.29, 38.2], [-1.05, -2.11, 38.01], [0.31, -9.83, 36.81], [0.31, -2.62, 36.62], [4.38, -5.89, 36.22], [-1.05, -2.73, 35.09], [0.31, -9.5, 34.76], [0.31, -1.62, 34.16], [4.38, -5.35, 33.86], [-1.04, -3.28, 32.8], [-5.11, -5.24, 32.29], [0.28, -1.96, 32.14], [4.35, -4.55, 31.21], [-0.87, -1.02, 30.25], [0.57, -9.47, 29.39]], "relaxed_positions_A": [[0.8, -2.61, 7.39], [-0.58, -1.3, 7.86], [-0.21, -5.21, 8.13], [0.99, -3.8, 8.95], [-1.24, -2.46, 9.53], [1.39, -5.06, 10.54], [3.62, -6.48, 11.03], [0.55, -2.62, 11.65], [-1.83, -4.02, 12.24], [3.21, -5.42, 12.7], [-1.32, -2.8, 13.8], [2.72, -6.62, 14.26], [1.47, -5.24, 14.86], [-0.9, -3.86, 15.46], [0.49, -2.44, 15.92], [-0.41, -5.06, 17.02], [0.0, -1.24, 17.48], [-1.25, -2.62, 18.08], [0.0, -4.0, 18.69], [5.02, -5.42, 19.15], [0.49, -2.8, 20.25], [-0.9, -1.38, 20.71], [-0.34, -5.24, 21.31], [0.91, -3.86, 21.91], [-1.32, -2.44, 22.37], [1.4, -5.06, 23.47], [3.62, -6.46, 23.98], [0.53, -2.6, 24.56], [-1.73, -4.06, 25.18], [3.18, -5.39, 25.66], [-1.32, -3.28, 27.0], [2.23, -6.95, 27.09], [0.46, -6.11, 29.36], [0.58, -4.63, 27.77], [0.39, -2.12, 29.3], [-1.01, -7.85, 7.39], [-2.39, -6.54, 7.86], [3.41, -5.21, 8.13], [-0.82, -9.04, 8.95], [2.38, -2.46, 9.53], [5.01, -5.06, 10.54], [-3.62, -6.48, 11.03], [-1.26, -7.86, 11.65], [1.79, -4.02, 12.24], [-4.03, -5.42, 12.7], [2.3, -2.8, 13.8], [0.91, -1.38, 14.26], [5.09, -5.24, 14.86], [2.72, -3.86, 15.46], [-1.32, -7.68, 15.92], [3.21, -5.06, 17.02], [-1.81, -6.47, 17.48], [2.37, -2.62, 18.08], [3.63, -4.0, 18.69], [-2.22, -5.42, 19.15], [-1.32, -8.04, 20.25], [-2.71, -6.62, 20.71], [3.28, -5.24, 21.31], [-0.9, -9.09, 21.91], [2.3, -2.44, 22.37], [5.02, -5.06, 23.47], [-3.62, -6.47, 23.94], [-1.09, -7.9, 24.7], [1.82, -4.0, 25.09], [-3.92, -5.53, 25.72], [1.99, -3.05, 26.87], [0.0, -1.53, 26.79], [4.78, -5.34, 28.84], [3.31, -4.3, 27.85], [-0.68, -8.19, 29.6], [2.61, -7.85, 7.39], [1.23, -6.54, 7.86], [-3.83, -5.21, 8.13], [-2.63, -3.8, 8.95], [0.57, -7.7, 9.53], [-2.23, -5.06, 10.54], [-0.0, -6.48, 11.03], [2.36, -7.86, 11.65], [-0.02, -9.26, 12.24], [-0.41, -5.42, 12.7], [0.49, -8.04, 13.8], [-0.9, -6.62, 14.26], [-2.15, -5.24, 14.86], [0.91, -9.09, 15.46], [2.3, -7.68, 15.92], [-4.03, -5.06, 17.02], [1.81, -6.47, 17.48], [0.56, -7.86, 18.08], [-3.62, -4.0, 18.69], [1.4, -5.42, 19.15], [2.3, -8.04, 20.25], [0.91, -6.62, 20.71], [-3.96, -5.24, 21.31], [-2.71, -3.86, 21.91], [0.49, -7.68, 22.37], [-2.22, -5.06, 23.47], [0.05, -6.48, 23.96], [2.38, -7.87, 24.81], [0.3, -9.25, 25.17], [-0.41, -5.51, 25.69], [1.41, -8.96, 28.11], [-1.9, -6.86, 26.52], [-2.48, -6.75, 29.45], [-2.06, -4.84, 28.33], [2.97, -6.99, 29.44], [0.29, -6.31, 40.62], [-1.07, -4.96, 40.48], [-1.06, -7.51, 40.03], [0.29, -3.73, 39.76], [0.29, -5.91, 38.52], [-1.07, -3.95, 38.2], [-1.06, -7.25, 38.02], [0.29, -4.49, 36.82], [0.29, -7.75, 36.63], [-1.07, -5.79, 36.22], [-1.07, -7.87, 35.09], [0.29, -4.16, 34.78], [0.3, -6.8, 34.19], [-1.06, -5.26, 33.85], [-1.09, -8.37, 32.77], [0.29, -5.15, 32.37], [0.32, -7.09, 32.16], [-1.08, -4.56, 31.05], [-0.86, -6.56, 30.65], [0.3, -3.28, 30.64], [-2.42, -6.31, 40.62], [-3.78, -4.96, 40.48], [1.65, -2.27, 40.03], [-2.42, -3.73, 39.76], [-2.42, -5.91, 38.52], [-3.78, -3.95, 38.2], [1.65, -2.01, 38.02], [-2.42, -4.49, 36.82], [-2.42, -7.75, 36.63], [-3.78, -5.79, 36.22], [1.65, -2.62, 35.09], [-2.42, -4.18, 34.77], [-2.43, -6.79, 34.16], [-3.77, -5.24, 33.85], [1.64, -3.15, 32.74], [-2.41, -5.17, 32.3], [-2.42, -7.09, 32.06], [-3.77, -4.51, 30.97], [-3.87, -6.52, 30.64], [-2.41, -3.17, 30.64], [3.01, -6.31, 40.62], [1.65, -4.96, 40.48], [1.65, -7.51, 40.03], [3.01, -3.73, 39.76], [3.01, -5.91, 38.52], [1.65, -3.95, 38.2], [1.65, -7.25, 38.02], [3.01, -4.49, 36.82], [-2.42, -2.52, 36.63], [1.65, -5.79, 36.22], [1.66, -7.88, 35.1], [3.01, -4.17, 34.77], [3.02, -6.82, 34.15], [1.65, -5.28, 33.92], [1.66, -8.41, 32.71], [2.97, -5.17, 32.34], [3.05, -7.07, 32.1], [1.68, -4.48, 31.12], [1.55, -6.52, 30.7], [3.14, -3.24, 30.51], [0.29, -1.07, 40.62], [4.37, -4.96, 40.48], [-1.06, -2.27, 40.03], [0.29, -8.97, 39.76], [0.29, -0.67, 38.52], [-1.07, -9.19, 38.2], [-1.06, -2.01, 38.02], [0.29, -9.73, 36.82], [0.29, -2.52, 36.63], [4.37, -5.79, 36.22], [-1.06, -2.63, 35.1], [0.29, -9.42, 34.77], [0.29, -1.55, 34.15], [4.36, -5.27, 33.9], [-1.05, -3.16, 32.71], [-5.12, -5.13, 32.28], [0.26, -1.83, 32.1], [4.34, -4.51, 31.27], [-0.91, -1.18, 30.42], [0.57, -9.45, 29.41]], "largest_force_eV_per_A": 0.026}, "notes_on_the_results": {"warnings": ["The slab of Ag₂O₃ carries a field, by which its levels are put 0.16 eV lower at the interface than in its middle. The values are less sure for that.", "The joined cell has rearranged, moving an atom of Ag in Ag₂O₃ by 2.7 Å and an atom of Cr in Cr₃C₂ by 1.4 Å, and another search could end elsewhere.", "The crystals have begun to react or mix, and the values include that. These atoms have lost at least half of their shortest bonds to their own crystal, and are bonded to the other: 6 O of Ag₂O₃ (from Ag to Cr)."]}, "run_times": ["structure search with the learned potential PET-MAD and D3 (185 atoms): 491 s on 16 vCPUs (AMD EPYC).", "r²SCAN+rVV10 potentials and edges of a bulk crystal in our DFT code (10 atoms): 10 s on 16 vCPUs (Intel Xeon).", "HSE06 band edges of a bulk crystal in our DFT code (10 atoms): 29 s on 16 vCPUs (Intel Xeon).", "r²SCAN+rVV10 relaxation of a slab in our DFT code, 3 runs (80 to 185 atoms): 104 to 1,211 s each on 16 vCPUs (Intel Xeon).", "r²SCAN+rVV10 single point of a slab in our DFT code, 3 runs (80 to 185 atoms): 49 to 583 s each on 16 vCPUs (AMD EPYC, Intel Xeon)."]}